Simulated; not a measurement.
{"series": "Adsorption of the hydrides of Si, P, S and Cl on amorphous InGaZnO₄ with 6.9 OH per nm², beyond DFT", "what_changes": "the element", "about": "These values are gathered from the members' own records, and the series may have further members that aren't given here. A pair of members is compared in the methods that have both. The methods disagree on it if two put it in opposite orders, each by more than any stated margin, and it's otherwise too close to tell if one is within that margin. Signs are counted likewise. A percentage is null where the mean size is within the margin. Agreement between methods doesn't show that they're right.", "quantities": [{"quantity": "adsorption energy, in eV", "methods_and_checks": ["Plane-wave PAW DFT, with one adsorbate in a periodic slab's cell. A learned potential proposed the poses, r²SCAN+rVV10 relaxed the best, and the other functionals took its lowest structure, which they relaxed again on metals and left as it was elsewhere, so another form may be lower in them. Each value is for the lowest structure found in which the adsorbate stays whole, counted from the clean slab and the free adsorbate, and is negative for binding. A member that reacted in every start, or in effect in its lowest structure, is missing. Reactions weren't searched for and no barrier was calculated, so a member with no remark on a lower product may be only metastable too. Members can also differ in their cell, as each one's coverage shows, and unlike surfaces in their slab's thickness and in how fully they're ended. The methods beyond DFT are single points on r²SCAN+rVV10's structures. The RPA takes the whole slab and PBEsol's orbitals, and rSE adds renormalised single excitations. A CCSD(T)-corrected value is RPA+rSE's on the slab, or failing that r²SCAN+rVV10's, plus CCSD(T)'s difference from it on a capped cluster."], "members": [{"member": "SiH4", "note": "0.9 per nm²; no bond to the surface; counted from a metastable form of the clean slab; in r²SCAN+rVV10 its class is unchecked against measurements; in RPA+rSE its class is unchecked against measurements", "RPA+rSE": -0.36, "RPA": -0.24, "r²SCAN+rVV10": -0.37, "rev-vdW-DF2": -0.31, "RPBE-D3": -0.33, "HSE06-D3": -0.42, "ωB97M-V": -0.4}, {"member": "H2S", "note": "0.9 per nm²; hydrogen-bonded, reaching below the outermost atoms; counted from a metastable form of the clean slab; the search also met a lower product of a reaction, at -1.23 eV in r²SCAN+rVV10; in r²SCAN+rVV10 its class is unchecked against measurements; in RPA+rSE its class is unchecked against measurements", "RPA+rSE": -0.55, "RPA": -0.34, "r²SCAN+rVV10": -0.63, "rev-vdW-DF2": -0.5, "RPBE-D3": -0.48, "HSE06-D3": -0.63, "ωB97M-V": -0.5}, {"member": "HCl", "note": "0.9 per nm²; hydrogen-bonded; counted from a metastable form of the clean slab; the search also met a lower product of a reaction, at -1.65 eV in r²SCAN+rVV10; in r²SCAN+rVV10 its class is unchecked against measurements; in RPA+rSE its class is unchecked against measurements", "RPA+rSE": -0.4, "RPA": -0.28, "r²SCAN+rVV10": -0.48, "rev-vdW-DF2": -0.43, "RPBE-D3": -0.43, "HSE06-D3": -0.48, "ωB97M-V": -0.38}], "agreement": {"margin": 0.05, "all methods": {"on_each_member's_sign": {"agree": 3, "disagree": 0}, "on_each_pair's_order": {"agree": 1, "disagree": 0, "too_close_to_tell": 2}}, "RPA against RPA+rSE": {"on_each_member's_sign": {"agree": 3, "disagree": 0}, "on_each_pair's_order": {"agree": 2, "disagree": 0, "too_close_to_tell": 1}, "mean_difference": 0.15, "mean_absolute_difference_as_percent_of_the_mean_size": 34.4, "mean_absolute_difference_in_changes_between_members_as_percent_of_their_mean_size": 47.4}, "r²SCAN+rVV10 against RPA+rSE": {"on_each_member's_sign": {"agree": 3, "disagree": 0}, "on_each_pair's_order": {"agree": 2, "disagree": 0, "too_close_to_tell": 1}, "mean_difference": -0.0567, "mean_absolute_difference_as_percent_of_the_mean_size": 13.0, "mean_absolute_difference_in_changes_between_members_as_percent_of_their_mean_size": 36.8}, "rev-vdW-DF2 against RPA+rSE": {"on_each_member's_sign": {"agree": 3, "disagree": 0}, "on_each_pair's_order": {"agree": 2, "disagree": 0, "too_close_to_tell": 1}, "mean_difference": 0.0233, "mean_absolute_difference_as_percent_of_the_mean_size": 9.9, "mean_absolute_difference_in_changes_between_members_as_percent_of_their_mean_size": 42.1}, "RPBE-D3 against RPA+rSE": {"on_each_member's_sign": {"agree": 3, "disagree": 0}, "on_each_pair's_order": {"agree": 1, "disagree": 0, "too_close_to_tell": 2}, "mean_difference": 0.0233, "mean_absolute_difference_as_percent_of_the_mean_size": 9.9, "mean_absolute_difference_in_changes_between_members_as_percent_of_their_mean_size": 52.6}, "HSE06-D3 against RPA+rSE": {"on_each_member's_sign": {"agree": 3, "disagree": 0}, "on_each_pair's_order": {"agree": 2, "disagree": 0, "too_close_to_tell": 1}, "mean_difference": -0.0733, "mean_absolute_difference_as_percent_of_the_mean_size": 16.8, "mean_absolute_difference_in_changes_between_members_as_percent_of_their_mean_size": 10.5}, "ωB97M-V against RPA+rSE": {"on_each_member's_sign": {"agree": 3, "disagree": 0}, "on_each_pair's_order": {"agree": 2, "disagree": 0, "too_close_to_tell": 1}, "mean_difference": 0.01, "mean_absolute_difference_as_percent_of_the_mean_size": 8.4, "mean_absolute_difference_in_changes_between_members_as_percent_of_their_mean_size": 47.4}}}]}